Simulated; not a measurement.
{"what": "One Ar atom of 35 eV hits a rearranged form of amorphous SiO₂ with F, along the normal, as an ion from a plasma would", "aimed_at": "a point 0.1 Å from the highest atom, which is F", "series": "Other records change one of the energy, the projectile, the angle, the aim and the surface.", "method": "Born–Oppenheimer dynamics on r²SCAN forces from plane-wave PAW DFT in VASP, at a cutoff of 400 eV, with the PAW files O_GW_new, Si_GW, H_GW, F_GW_new and Ar_GW, the Γ point, Gaussian smearing of 0.08 eV and no dipole correction. Our script moved the atoms by velocity Verlet, with a varying time step. The slab was relaxed in r²SCAN, to forces of 0.12 eV/Å, and starts at rest, with no thermal or zero-point motion. The Ar arrives as a neutral atom with 35 eV far from the surface, and stands for an ion that has been neutralised on its way in. The atoms at the slab's back are on weak springs, with friction and a mass of at least 16 daltons, so that they take up the shock as a deep solid would. Atoms over 6.8 Å to the side of the first contact have a weaker friction, which takes up what would have spread sideways, unless the projectile has touched them or they're off their sites. Spin-polarised states are tried as atoms come loose. They're also tried every 70 steps while a bond is broken. From 366 fs on, up to 32 more trials come every four steps while a recoil of B, C, N, O, S, Se, Mo or W that has been torn from its bonds has no moment, or has come back with a high spin (when a lower one is tried), and up to 20 of them every ten steps while a bond is broken and there's no spin. A torn recoil counts as loose. If a trial's state is lower, and the atom or group that gains the moment is loose, that gets the difference back as motion, having been pulled back by too high a state. Otherwise the difference is lost. Whatever comes clear of the slab is taken out of the cell, and its energy is corrected for the rest of its way by calculating it and the slab apart. The run ends 60 fs after the last atom had 1 eV or was on its way out, or at a limit of time or steps. It goes on for up to 510 fs after the hardest collision while a halogen, or a projectile heavier than He, is driven in and most of the energy is potential, since it may then rebound. This one reached its limit at 702 fs, and was continued while something was on its way out, for up to half as long again. If a bond has changed, an atom other than H is over 2 Å from its place, or the slab has gained or lost an atom, it's then relaxed with its back held, which is a sudden quench.", "surface": "The slab was cut from a glass that the learned potential PET-MAD-S 1.6 quenched from the melt, and that r²SCAN+rVV10 relaxed to zero stress. Its lower part is held, and the cut bonds there are capped with H or OH. That potential chose which silanols to condense, and annealed the top, and r²SCAN+rVV10 then chose among several forms. F took the place of every silanol's OH, and one Si bears two. This is one patch of 1.5 nm² of one glass, whose sites differ from each other and from other patches'. It has strained small rings, and hollows about 5 Å deep. Its highest filled level lies at its back. All that, and any count in its name, describes the surface as it was first made. A further search with nothing added, on learned potentials and then in DFT, found a rearranged form, which is the start here. Its energy against the first, in eV a cell, is -1.61 in r²SCAN+rVV10, -1.81 in RPBE and -1.60 in rev-vdW-DF2. Back bonds broken: 3 Si–O. New ones: 3 Si–O. A real surface needn't have this form. For this impact it was repeated sideways, to 2 times the area. The cell is Si₅₈O₁₀₈F₁₂H₁₂, over 290 Å², and 10.7 Å thick. Here only 38 atoms count as its back, and the rest are free.", "known_errors": "This is one trajectory, and no yield or mean. The first collision changes smoothly with the aim and the energy, but what leaves and what damage stays can change wholly with a shift of a few tenths of an Å, as a real surface's vibrations would bring. The surface is undamaged, where one under a plasma is soon disordered. The electrons stay in their ground state, so an ion's neutralisation energy and any heating of the electrons are left out. Along the part of its path that lies no more than 1 Å outside the slab, Lindhard and Scharff's formula puts the projectile's loss to them at 0.9 eV (3% of its energy), which is only a rough guide for so slow an atom, and ignores the slab's gap, which should lessen it. The usual cells' sizes and frictions were tested with the learned potential NEP89 and a ZBL repulsion, on 780 impacts of Ar at 25 to 75 eV on 13 surfaces, against cells of about 800 to 1,500 atoms, which for the amorphous ones were wider but no deeper. The projectile's fate was the same in 97%, and the energy that it kept differed by a mean 0.4% of the impact's. Where either cell lost an atom off its top, both lost as many in about 70%. The counts of broken bonds differed by 28% of their mean. This sort of impact hasn't been checked against measurements.", "doubts": ["Some of these results are doubtful; see the notes after them."], "depths": "Depths count down from the host's top, which is the highest atom of its own elements in the slab at rest, outside any loose molecule, and are negative above that. Bonds are judged by distance.", "first_atoms_near_the_line_of_flight_in_r²SCAN": [{"atom": "F", "depth_Å": -0.84, "off_the_line_by_Å": 0.1, "bonded_to": "1 Si", "its_shortest_bond_Å": 1.57, "Bader_charge_e": -0.82}, {"atom": "Si", "depth_Å": 0.43, "off_the_line_by_Å": 1.02, "bonded_to": "3 O and 1 F", "its_shortest_bond_Å": 1.57, "Bader_charge_e": 3.24}, {"atom": "O", "depth_Å": 1.64, "off_the_line_by_Å": 0.85, "bonded_to": "2 Si", "its_shortest_bond_Å": 1.62, "Bader_charge_e": -1.62}, {"atom": "Si", "depth_Å": 3.13, "off_the_line_by_Å": 1.48, "bonded_to": "4 O", "its_shortest_bond_Å": 1.62, "Bader_charge_e": 3.24}], "outcome_in_r²SCAN": "The Ar is reflected, and keeps 0.35 eV (1.0% of its energy). Nothing else leaves within 864 fs. Once relaxed, atoms of the slab that have moved by over 1 Å: 1 Si and 1 F (the deepest began 0.4 Å beneath the host's top). The furthest move is 10.18 Å. Bonds between its remaining atoms that are broken: 1 Si–F. New ones: 1 Si–F and 1 Si–O (1.69 to 1.82 Å).", "the_trajectory_in_r²SCAN": {"fs": 864, "steps": 360, "the_projectile's_greatest_depth_Å": 3.77, "its_closest_approaches_Å": {"F": 1.44, "O": 2.47, "Si": 2.56}, "falls_to_a_lower_electronic_state": ["0.06 eV at 62 fs, of which 0.06 went back into motion"], "what_came_clear": [{"what": "Ar", "through": "the top", "clear_after_fs": 864, "kinetic_energy_far_away_eV": 0.35, "degrees_from_the_normal": 24, "turned_by_degrees": 156, "cost_of_the_rest_of_its_way_when_taken_out_eV": 0.01}], "greatest_kinetic_energy_of_one_of_the_slab's_atoms_eV": {"O": {"in_the_trajectory": 2.94, "from_a_head-on_collision_of_two_free_atoms": 28.59}, "Si": {"in_the_trajectory": 5.76, "from_a_head-on_collision_of_two_free_atoms": 33.94}, "F": {"in_the_trajectory": 18.26, "from_a_head-on_collision_of_two_free_atoms": 30.58}}, "where_the_energy_is_at_the_end_eV": {"the_motion_of_all_that_left": 0.35, "the_motion_of_all_that_stayed": 2.53, "potential_energy": 6.73, "taken_up_by_friction": 26.82, "lost_in_changes_of_electronic_state": 0.0, "lost_by_the_total's_error": -1.43}, "some_steps": {"columns": ["fs", "the projectile's depth, Å", "its kinetic energy, eV", "its nearest atom, Å", "the slab's kinetic energy, eV", "the potential energy, eV"], "rows": [[1.0, -4.06, 35.0, "F 3.22", 0.0, 0.0], [6.0, -3.41, 34.85, "F 2.57", 0.0, 0.15], [11.0, -2.77, 32.74, "F 1.94", 0.06, 2.17], [16.6, -2.13, 18.7, "F 1.46", 3.9, 12.44], [18.0, -2.01, 13.84, "F 1.44", 7.07, 14.14], [30.6, -1.49, 1.39, "F 2.37", 24.07, 9.59], [55.7, -0.9, 1.21, "O 3.07", 22.03, 11.84], [81.7, -0.31, 1.18, "F 3.05", 21.5, 12.33], [230.4, 2.65, 1.47, "O 2.88", 10.06, 13.83], [402.4, 3.44, 0.19, "O 2.77", 7.06, 11.35], [588.4, 1.38, 0.7, "F 3.25", 4.77, 8.35], [831.4, -1.55, 0.36, "F 3.36", 2.91, 6.67]]}}, "the_hardest_collision": {"about": "The step with the greatest force on the projectile, before anything had left. Its potential energy counts from the slab at rest and the projectile far away, and is a single point in each method on r²SCAN's structures.", "fs": 18.0, "depth_Å": -2.01, "nearest_atom": "F", "distance_Å": 1.44, "r²SCAN_force_eV_per_Å": 41.9, "the_projectile's_kinetic_energy_eV": 13.84, "potential_energy_eV": {"r²SCAN": 14.14, "r²SCAN+rVV10": 14.07, "PBEsol": 13.57, "RPBE": 14.38}, "the_methods'_spread": "0.81 eV, which is 2% of the impact's energy"}, "afterwards": {"about": "The slab was relaxed in r²SCAN to forces of 0.04 eV/Å, which can leave a few tenths of an eV of strain. The lasting energy is that of this slab, and of each atom or group that was taken out, relaxed and at rest, over the untouched slab's and the free projectile's. The other methods' are single points on r²SCAN's structures.", "lasting_energy_eV (negative is downhill)": {"r²SCAN": 4.72, "r²SCAN+rVV10": 4.67, "PBEsol": 4.33, "RPBE": 4.6}, "methods_on_its_sign": "they agree", "starting_places_with_no_like_atom_within_1_Å": "1 Si and 1 F", "the_furthest_moves_of_over_1_Å": ["F from -0.08 0.07 0.84 to 6.42 -2.91 -6.40", "Si from -0.67 0.77 -0.43 to -1.24 1.67 -1.26"]}, "starting_structure": {"about": "36 atoms at and beneath the first contact, relaxed in r²SCAN. All places are in Cartesian Å, with x and y from the aim, and z from the host's top. The line of flight crosses x = y = 0 at z = 0.78.", "cell": [[11.864, 12.041, 0.0], [-12.232, 12.041, 0.0], [0.0, 0.0, 24.7]], "r²SCAN_gap_on_these_k-points_eV": 6.52, "atoms": ["F -0.08 0.07 0.84", "F -4.27 2.82 0.21", "O -2.14 1.30 0.00", "F 4.27 -3.88 0.00", "F -3.75 -5.31 -0.19", "Si -0.67 0.77 -0.43", "F 2.87 1.71 -0.51", "Si -3.42 1.92 -0.76", "O 0.30 1.99 -0.82", "O 1.94 4.05 -1.22", "O -4.39 0.73 -1.27", "Si 1.75 2.46 -1.35", "F -4.24 -1.84 -1.39", "O -0.79 -0.31 -1.64", "O -2.85 2.79 -1.99", "Si -4.32 -0.54 -2.26", "Si 2.17 5.25 -2.29", "O 4.53 -3.62 -2.56", "O 0.73 5.80 -2.78", "Si -3.16 4.12 -2.86", "O 1.90 2.09 -2.91", "Si -1.36 -0.60 -3.13", "O -1.76 4.87 -3.13", "O -5.68 -0.65 -3.13", "O -2.97 -0.45 -3.16", "O 4.23 0.97 -3.39", "O -0.92 -2.10 -3.55", "O -0.94 -4.71 -3.79", "Si 2.80 1.38 -4.04", "O -0.70 0.45 -4.19", "Si -1.42 -3.34 -4.48", "O 1.92 0.11 -4.56", "O -3.03 -3.26 -4.59", "Si 0.48 0.37 -5.29", "O 0.60 1.74 -6.14", "O 0.17 -0.79 -6.35"]}, "notes_on_the_results": {"doubts": ["The total energy rose by up to 1.43 eV (4% of the impact's energy).", "The run reached its limit of time at 702 fs, and was stopped at 864, so more might yet have happened."]}, "run_times": ["r²SCAN relaxation in VASP, 2 runs (190 atoms): 3,731 to 4,796 s each on 32 vCPUs (AMD EPYC, Intel Xeon).", "single points of a free atom or molecule in VASP, in several spin states (r²SCAN) (1 atoms): 32 s on 16 vCPUs (AMD EPYC).", "a leg of a r²SCAN trajectory in VASP, 13 runs (191 atoms): 2,266 to 15,708 s each on 32 vCPUs (AMD EPYC, Intel Xeon).", "single points in VASP (r²SCAN, r²SCAN+rVV10, PBEsol, RPBE), 3 runs (190 to 191 atoms): 686 to 1,447 s each on 32 vCPUs (AMD EPYC, Intel Xeon).", "single points of a free atom or molecule in VASP, in several spin states (r²SCAN, r²SCAN+rVV10, PBEsol, RPBE) (1 atoms): 54 s on 16 vCPUs (AMD EPYC).", "r²SCAN relaxation in VASP, after an impact (190 atoms): 3,959 s on 32 vCPUs (Intel Xeon).", "r²SCAN single point in VASP, with Bader's charges by critic2 (190 atoms): 680 s on 32 vCPUs (AMD EPYC)."]}